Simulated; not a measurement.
{"material": "Pmn2₁ Ag₃PS₄(110) on R-3m RbLuSe₂(10-11)", "family": "junctions of semiconductors and insulators", "design": {"substrate": "RbLuSe2", "film": "Ag3PS4", "fit": 1}, "method": "One abrupt interface between two stoichiometric slabs in vacuum, at 0 K, with the film strained to the substrate. Indices are on the axes of each space group's standard setting. Each crystal was relaxed beforehand in r²SCAN+rVV10 in VASP. The learned potential PET-MAD ranked its faces and endings, and with D3 chose the arrangement, and but for magnetic metals and some other magnets set the film's thinning and inner displacements and each slab's far face, which DFT holds as they are. r²SCAN+rVV10 in our DFT code (PAW, 480 eV, dipole correction) relaxed up to 6 Å on each side of the interface, and the same atoms of each slab alone, for up to three pairs of endings. The values are those of the pair with the highest work of separation less the cost of its two cuts, which is the potential's less what the bare slabs gain in DFT. Band edges are those of the unstrained bulk crystals in HSE06, plus any spin–orbit shift from r²SCAN in VASP, lined up by the atoms' potentials in each slab's middle, and followed to the interface along any field there.", "check_against_measurements": {"summary": "The valence offsets were compared with published measurements on 103 pairs, whatever face was measured, and the conduction offsets on 40, many of them derived from measured gaps. They were 0.91 and 0.93 eV off (root mean square). Half of the valence offsets were within 0.38 eV, but 19 missed by over 1 eV, and the worst by 3.9 eV. Sorted afterwards, those with a face that is said to be made neutral by a partly filled plane, or with a warning of a field, did no better than predicting no change, and those with a gap of over 6 eV were about 1.2 eV off. The work and the dipole are unchecked. About a fifth of the library was added after this comparison: most of its magnets, ordered alloys and semimetals, every crystal of over 24 atoms, and those with Pr, Nd or a noble gas.", "properties": {"valence offset": {"bar": "missed, with a mean error in a change of 0.92 eV, against a bar of 0.35 and 1.76 for predicting no change", "least_change_taken_as_resolved": "0.95 eV"}, "conduction offset": {"bar": "missed, with a mean error in a change of 0.70 eV, against a bar of 0.35 and 1.42 for predicting no change", "least_change_taken_as_resolved": "0.95 eV"}}}, "known_limit": "Where our DFT code holds a lanthanide's 4f shell in the core, it uses pslibrary's PAW files with an added f projector. That projector was set by agreement with VASP, so a repeat in VASP isn't wholly independent.", "warnings": ["The 4f electrons of Lu are held in the core, as for a trivalent atom, by pslibrary's PAW files with an added f projector that was set by agreement with VASP.", "Nothing tests how far the two crystals would react in time, or whether this interface could be grown. Other faces, endings or oxygen contents can give very different values."], "caution": "Some of these results are doubtful; see the notes after them.", "substrate": {"formula": "RbLuSe2", "space_group": "R-3m", "lattice_lengths_A": [4.111, 4.111, 23.668], "face": "(10-11)", "cells_in_the_ending": 2, "outer_planes_before_relaxing": "Rb, Se₂ at 0.8 Å, Lu₂ at 1.8 Å, Se₂ at 2.7 Å", "on_the_relaxed_bare_face": "each element's outermost atom lies at a depth of 0.0 Å for Rb, 1.0 Å for Se and 2.2 Å for Lu", "hse06_gap_eV": 2.65, "r2scan_rvv10_gap_without_spin_orbit_coupling_eV": 2.34, "spin_orbit_coupling_included": true, "bare_ionisation_energy_eV": 4.35, "bare_electron_affinity_eV": 1.7}, "film": {"formula": "Ag3PS4", "space_group": "Pmn2_1", "lattice_lengths_A": [7.557, 6.855, 6.489], "face": "(110)", "cells_in_the_ending": 1, "outer_planes_before_relaxing": "Ag, AgS₂ at 0.4 Å, Ag at 0.9 Å, S at 1.4 Å", "on_the_relaxed_bare_face": "each element's outermost atom lies at a depth of 0.0 Å for S, 0.6 Å for Ag and 1.5 Å for P", "note": "The lattice lengths are the unstrained crystal's, and the bare levels the strained film's.", "hse06_gap_eV": 2.3, "r2scan_rvv10_gap_without_spin_orbit_coupling_eV": 1.55, "spin_orbit_coupling_included": true, "bare_ionisation_energy_eV": 6.03, "bare_electron_affinity_eV": 3.73}, "fit": "2 cells of Ag₃PS₄(110) on 4 of RbLuSe₂(10-11), with [1-10] along [2-31-1], in 131.2 Å² and 256 atoms; the film is strained by +0.3% and −1.2% in the plane and +0.8% along its normal", "values": {"valence_offset_eV": -0.82, "conduction_offset_eV": -1.18, "work_of_separation_J_per_m2": 0.4, "shortest_distance_across_A": 2.57, "interface_dipole_eV": 0.85, "alignment": "staggered (type II), with the lower conduction edge in Ag₃PS₄ and the higher valence edge in RbLuSe₂"}, "standard_errors": {}, "definitions": {"valence_offset_eV": "The film's valence edge less the substrate's.", "conduction_offset_eV": "The film's conduction edge less the substrate's.", "work_of_separation_J_per_m2": "The energy to part the interface into two relaxed slabs, with the film still strained.", "shortest_distance_across_A": "The shortest distance between an atom of the substrate and one of the film.", "interface_dipole_eV": "How far joining raises the film's levels against the substrate's, from where a common vacuum level puts them."}, "search": ["the learned potential PET-MAD, with D3's dispersion, relaxed 32 placings, and has a work of separation of 0.48 J/m² for this one", "RbLuSe₂(10-11) is made neutral by a partly filled outer plane, and ends, before relaxing and in 2 cells of its face, in Rb, Se₂ at 0.8 Å, Lu₂ at 1.8 Å, Se₂ at 2.7 Å", "Ag₃PS₄ ends, before relaxing and in one cell of its face, in Ag, AgS₂ at 0.4 Å, Ag at 0.9 Å, S at 1.4 Å"], "other_endings": [], "bonding": "shortest distance across 2.57 Å (Ag–Se, the film's atom first); contacts within 1.17 times their covalent radii and 0.7 Å of both atoms' shortest: Ag–Se 1.5 per nm² at 2.57–2.60 Å, S–Lu 0.8 per nm² at 3.35 Å, S–Rb 3.8 per nm² at 3.43–3.78 Å, Ag–Rb 1.5 per nm² at 3.46–3.65 Å", "structure": {"cell_A": [[6.166, 7.978, 0.0], [-10.277, 7.978, 0.0], [0.0, 0.0, 60.48]], "symbols": "Rb Se Se Lu Lu Se Se Rb Rb Se Se Lu Lu Se Se Rb Rb Se Se Lu Lu Se Se Rb Rb Se Se Lu Lu Se Se Rb Rb Se Se Lu Lu Se Se Rb Rb Se Se Lu Lu Se Se Rb Rb Se Se Lu Lu Se Se Rb Rb Se Se Lu Lu Se Se Rb Rb Se Se Lu Lu Se Se Rb Rb Se Se Lu Lu Se Se Rb Rb Se Se Lu Lu Se Se Rb Rb Se Se Lu Lu Se Se Rb Ag S Ag S Ag S S P P S S Ag S Ag S Ag Ag S Ag S Ag S S P P S S Ag S Ag S Ag Ag S Ag S Ag S S P P S S Ag S Ag S Ag Ag S Ag S Ag S S P P S S Ag S Ag S Ag Ag S Ag S Ag S S P P S S Ag S Ag S Ag Ag S Ag S Ag S S P P S S Ag S Ag S Ag Ag S Ag S Ag S S P P S S Ag S Ag S Ag Ag S Ag S Ag S S P P S S Ag S Ag S Ag Ag S Ag S Ag S S P P S S Ag S Ag S Ag Ag S Ag S Ag S S P P S S Ag S Ag S Ag", "substrate_atoms": 96, "positions_from_the_learned_potential_A": [[2.02, 5.03, 6.66], [4.09, 7.42, 7.64], [0.02, 7.5, 7.59], [-0.02, 0.81, 8.78], [-6.15, 8.82, 8.81], [2.04, 2.72, 9.5], [-4.1, 10.65, 9.53], [-6.11, 13.22, 10.24], [-0.06, 5.27, 10.21], [-4.1, 15.81, 11.31], [2.05, 7.82, 11.31], [-8.22, 9.62, 12.15], [-4.11, 9.6, 12.15], [-6.17, 11.27, 13.1], [-0.0, 3.29, 13.1], [-4.11, 13.84, 13.92], [2.06, 5.86, 13.92], [-8.22, 8.43, 14.73], [-4.11, 8.43, 14.73], [-6.17, 10.11, 15.68], [-0.0, 2.14, 15.68], [-4.11, 11.8, 16.62], [2.06, 3.82, 16.62], [-0.0, 6.39, 17.44], [4.11, 6.39, 17.44], [-6.17, 8.96, 18.25], [-0.0, 0.98, 18.25], [-4.11, 10.64, 19.2], [2.06, 2.67, 19.2], [-0.0, 4.35, 20.14], [-6.17, 12.33, 20.14], [2.06, 6.92, 20.96], [-4.11, 14.9, 20.96], [-4.11, 9.49, 21.77], [-8.22, 9.49, 21.77], [-0.0, 3.16, 22.74], [-6.16, 11.16, 22.78], [2.01, 4.9, 23.64], [-4.12, 12.89, 23.61], [4.01, 7.5, 24.5], [-0.01, 7.43, 26.05], [-0.01, 1.94, 25.21], [-6.11, 10.03, 25.43], [2.08, 3.77, 26.1], [-4.03, 11.98, 26.23], [4.04, 5.47, 27.01], [-0.11, 4.47, 27.57], [-5.88, 7.59, 28.47], [-6.2, 5.03, 6.66], [-4.13, 7.42, 7.64], [-8.2, 7.5, 7.59], [-2.07, 8.79, 8.78], [2.07, 8.82, 8.81], [-0.01, 10.7, 9.5], [-2.04, 2.67, 9.53], [-4.05, 5.24, 10.24], [-2.11, 13.24, 10.21], [-2.04, 7.83, 11.31], [-6.18, 7.82, 11.31], [0.0, 9.62, 12.15], [-2.05, 1.62, 12.15], [-4.11, 3.29, 13.1], [-2.06, 11.27, 13.1], [-2.06, 5.86, 13.92], [-6.17, 5.86, 13.92], [-0.0, 8.43, 14.73], [4.11, 8.43, 14.73], [2.06, 10.11, 15.68], [-2.06, 10.11, 15.68], [-2.06, 3.82, 16.62], [-0.0, 11.8, 16.62], [-8.22, 6.39, 17.44], [-4.11, 6.39, 17.44], [2.06, 8.96, 18.25], [-2.06, 8.96, 18.25], [-2.06, 2.67, 19.2], [-0.0, 10.64, 19.2], [-2.06, 12.33, 20.14], [-4.11, 4.35, 20.14], [-6.17, 6.92, 20.96], [-2.06, 6.92, 20.96], [4.11, 9.49, 21.77], [-0.0, 9.49, 21.77], [-2.05, 11.14, 22.75], [2.04, 11.14, 22.7], [-6.15, 4.95, 23.51], [-2.02, 4.93, 23.61], [-4.0, 7.5, 24.64], [-8.17, 7.53, 24.44], [-2.06, 10.11, 25.41], [1.96, 9.99, 25.24], [-0.0, 11.94, 26.01], [-2.17, 3.71, 26.01], [-4.08, 5.23, 27.11], [-1.97, 13.56, 26.98], [-0.1, 0.2, 28.49], [-1.6, 5.06, 53.22], [1.32, 1.92, 53.82], [2.03, 4.06, 52.78], [0.66, 6.08, 53.3], [-2.97, 14.01, 51.84], [5.57, 7.47, 52.77], [-1.62, 2.61, 52.49], [0.03, 1.38, 52.32], [-4.71, 10.8, 51.41], [-6.23, 12.17, 51.34], [2.2, 7.75, 50.93], [4.54, 6.67, 50.66], [0.88, 1.45, 50.4], [-7.27, 8.09, 50.41], [0.13, 5.28, 50.06], [2.12, 3.64, 49.74], [2.23, 8.87, 48.71], [-5.2, 14.2, 48.31], [-0.6, 0.7, 48.35], [-2.17, 2.63, 48.27], [-5.48, 10.32, 47.88], [2.91, 3.9, 47.3], [1.98, 7.08, 46.95], [3.59, 5.81, 46.94], [-7.5, 7.43, 46.38], [-9.13, 8.67, 46.38], [-0.67, 4.57, 46.02], [1.31, 3.13, 45.43], [4.43, 5.84, 45.05], [-3.57, 12.75, 44.99], [-2.38, 1.91, 45.0], [5.67, 8.0, 44.6], [-0.55, 5.27, 43.59], [-7.98, 10.6, 43.19], [2.79, 5.07, 43.23], [1.22, 7.01, 43.15], [-8.27, 6.72, 42.76], [0.13, 0.3, 42.18], [-0.8, 3.48, 41.83], [0.81, 2.21, 41.83], [-4.11, 11.81, 41.26], [-5.75, 13.04, 41.27], [2.72, 8.95, 40.9], [4.7, 7.5, 40.32], [1.64, 2.24, 39.94], [-6.36, 9.15, 39.87], [1.0, 6.29, 39.89], [2.89, 4.4, 39.49], [2.83, 9.64, 38.48], [-4.6, 14.98, 38.07], [0.0, 1.47, 38.11], [-1.57, 3.41, 38.04], [-4.88, 11.1, 37.64], [3.51, 4.68, 37.07], [2.58, 7.86, 36.72], [4.19, 6.59, 36.71], [-6.9, 8.21, 36.15], [-8.53, 9.44, 36.15], [-0.07, 5.35, 35.79], [1.91, 3.9, 35.2], [5.03, 6.62, 34.82], [-2.97, 13.52, 34.76], [-1.78, 2.69, 34.77], [0.02, 0.84, 34.46], [0.07, 6.18, 33.38], [-7.3, 11.57, 32.98], [3.23, 6.07, 32.92], [1.73, 8.06, 32.65], [-7.6, 7.27, 32.52], [-9.32, 9.06, 32.08], [-0.05, 4.31, 31.65], [1.52, 3.02, 31.63], [-3.54, 12.74, 30.87], [-5.17, 13.96, 30.84], [3.41, 9.83, 30.3], [4.7, 8.35, 31.95], [-7.92, 10.85, 29.76], [-5.62, 10.3, 30.51], [1.47, 7.35, 29.29], [3.01, 5.32, 29.45], [-6.74, 9.05, 53.22], [-3.82, 5.91, 53.82], [-3.1, 8.05, 52.78], [-4.48, 10.07, 53.3], [2.17, 10.02, 51.84], [0.43, 11.46, 52.77], [-6.75, 6.6, 52.49], [-5.1, 5.37, 52.32], [0.43, 6.81, 51.41], [-1.09, 8.18, 51.34], [-2.94, 11.74, 50.93], [-0.6, 10.66, 50.66], [-4.26, 5.44, 50.4], [-2.13, 4.1, 50.41], [-5.01, 9.27, 50.06], [-3.02, 7.63, 49.74], [-2.91, 12.86, 48.71], [-0.06, 10.21, 48.31], [-5.74, 4.68, 48.35], [-7.3, 6.62, 48.27], [-0.34, 6.33, 47.88], [-2.23, 7.89, 47.3], [-3.15, 11.07, 46.95], [-1.54, 9.8, 46.94], [-2.36, 3.44, 46.38], [-3.99, 4.68, 46.38], [-5.81, 8.56, 46.02], [-3.83, 7.12, 45.43], [-0.71, 9.83, 45.05], [1.57, 8.76, 44.99], [-7.52, 5.9, 45.0], [0.53, 11.99, 44.6], [-5.69, 9.26, 43.59], [-2.84, 6.61, 43.19], [-2.35, 9.06, 43.23], [-3.92, 11.0, 43.15], [-3.13, 2.73, 42.76], [-5.01, 4.29, 42.18], [-5.94, 7.47, 41.83], [-4.33, 6.2, 41.83], [1.03, 7.82, 41.26], [-0.61, 9.05, 41.27], [-2.42, 12.94, 40.9], [-0.44, 11.49, 40.32], [-3.49, 6.23, 39.94], [-1.22, 5.16, 39.87], [-4.14, 10.28, 39.89], [-2.25, 8.39, 39.49], [-2.31, 13.63, 38.48], [0.54, 10.99, 38.07], [-5.14, 5.46, 38.11], [-6.7, 7.4, 38.04], [0.26, 7.11, 37.64], [-1.63, 8.67, 37.07], [-2.56, 11.84, 36.72], [-0.94, 10.58, 36.71], [-1.76, 4.22, 36.15], [-3.39, 5.45, 36.15], [-5.21, 9.33, 35.79], [-3.23, 7.89, 35.2], [-0.11, 10.61, 34.82], [2.17, 9.54, 34.76], [-6.92, 6.68, 34.77], [-5.15, 4.82, 34.47], [-5.15, 10.17, 33.41], [-2.04, 7.75, 33.03], [-1.37, 10.18, 32.58], [-3.3, 11.83, 32.72], [-2.27, 3.21, 32.37], [-3.95, 5.14, 32.24], [-5.23, 8.17, 31.78], [-3.48, 7.08, 31.73], [1.67, 8.8, 30.67], [0.14, 10.18, 30.44], [-1.86, 13.86, 30.48], [0.02, 12.56, 31.35], [-2.8, 7.04, 29.81], [-0.59, 5.9, 29.72], [-3.71, 11.32, 29.33], [-2.16, 9.43, 29.82]], "relaxed_positions_A": [[2.02, 5.03, 6.66], [4.09, 7.42, 7.64], [0.02, 7.5, 7.59], [-0.02, 0.81, 8.78], [-6.15, 8.82, 8.81], [2.04, 2.72, 9.5], [-4.1, 10.65, 9.53], [-6.11, 13.22, 10.24], [-0.06, 5.27, 10.21], [-4.1, 15.81, 11.31], [2.05, 7.82, 11.31], [-8.22, 9.62, 12.15], [-4.11, 9.6, 12.15], [-6.17, 11.27, 13.1], [0.0, 3.29, 13.1], [-4.11, 13.84, 13.92], [2.06, 5.86, 13.92], [-8.22, 8.43, 14.73], [-4.11, 8.43, 14.73], [-6.17, 10.11, 15.68], [0.0, 2.14, 15.68], [-4.11, 11.8, 16.62], [2.06, 3.82, 16.62], [0.0, 6.39, 17.44], [4.11, 6.39, 17.44], [-6.17, 8.96, 18.25], [0.0, 0.98, 18.25], [-4.11, 10.64, 19.2], [2.06, 2.67, 19.2], [0.0, 4.35, 20.14], [-6.17, 12.33, 20.14], [2.06, 6.92, 20.96], [-4.11, 14.9, 20.96], [-4.11, 9.49, 21.77], [-8.22, 9.49, 21.77], [-0.01, 3.16, 22.7], [-6.16, 11.15, 22.71], [2.02, 4.89, 23.62], [-4.12, 12.87, 23.58], [4.01, 7.5, 24.46], [-0.03, 7.37, 25.7], [0.0, 1.95, 25.21], [-6.1, 10.03, 25.44], [2.09, 3.75, 26.04], [-4.04, 11.95, 26.13], [4.06, 5.44, 26.98], [-0.07, 4.52, 27.53], [-5.91, 7.63, 28.39], [-6.2, 5.03, 6.66], [-4.13, 7.42, 7.64], [-8.2, 7.5, 7.59], [-2.07, 8.79, 8.78], [2.07, 8.82, 8.81], [-0.01, 10.7, 9.5], [-2.04, 2.67, 9.53], [-4.05, 5.24, 10.24], [-2.11, 13.24, 10.21], [-2.04, 7.83, 11.31], [-6.18, 7.82, 11.31], [0.0, 9.62, 12.15], [-2.05, 1.62, 12.15], [-4.11, 3.29, 13.1], [-2.06, 11.27, 13.1], [-2.06, 5.86, 13.92], [-6.17, 5.86, 13.92], [0.0, 8.43, 14.73], [4.11, 8.43, 14.73], [2.06, 10.11, 15.68], [-2.06, 10.11, 15.68], [-2.06, 3.82, 16.62], [0.0, 11.8, 16.62], [-8.22, 6.39, 17.44], [-4.11, 6.39, 17.44], [2.06, 8.96, 18.25], [-2.06, 8.96, 18.25], [-2.06, 2.67, 19.2], [0.0, 10.64, 19.2], [-2.06, 12.33, 20.14], [-4.11, 4.35, 20.14], [-6.17, 6.92, 20.96], [-2.06, 6.92, 20.96], [4.11, 9.49, 21.77], [0.0, 9.49, 21.77], [-2.04, 11.14, 22.71], [2.04, 11.14, 22.68], [-6.15, 4.92, 23.52], [-2.03, 4.91, 23.61], [-4.02, 7.48, 24.63], [-8.17, 7.51, 24.43], [-2.06, 10.11, 25.4], [1.96, 9.99, 25.25], [-0.0, 11.91, 26.01], [-2.17, 3.7, 26.0], [-4.08, 5.2, 27.15], [-2.0, 13.51, 27.0], [-0.13, 0.13, 28.32], [-1.57, 5.06, 53.27], [1.35, 1.93, 53.87], [2.06, 4.07, 52.83], [0.69, 6.09, 53.35], [-2.94, 14.01, 51.89], [5.6, 7.47, 52.82], [-1.59, 2.61, 52.54], [0.06, 1.39, 52.37], [-4.68, 10.81, 51.46], [-6.2, 12.18, 51.39], [2.23, 7.76, 50.98], [4.57, 6.68, 50.71], [0.9, 1.46, 50.45], [-7.24, 8.09, 50.46], [0.16, 5.28, 50.11], [2.15, 3.64, 49.79], [2.26, 8.87, 48.76], [-5.17, 14.21, 48.36], [-0.57, 0.7, 48.4], [-2.14, 2.64, 48.32], [-5.45, 10.32, 47.93], [2.94, 3.9, 47.35], [2.01, 7.08, 47.0], [3.62, 5.82, 46.99], [-7.47, 7.44, 46.43], [-9.1, 8.67, 46.43], [-0.64, 4.57, 46.07], [1.34, 3.13, 45.48], [4.46, 5.85, 45.1], [-3.54, 12.75, 45.04], [-2.35, 1.92, 45.06], [5.7, 8.01, 44.66], [-0.52, 5.27, 43.64], [-7.95, 10.61, 43.24], [2.82, 5.08, 43.28], [1.25, 7.01, 43.2], [-8.24, 6.72, 42.81], [0.15, 0.3, 42.24], [-0.77, 3.48, 41.89], [0.84, 2.22, 41.88], [-4.08, 11.81, 41.31], [-5.72, 13.05, 41.32], [2.74, 8.95, 40.95], [4.72, 7.51, 40.37], [1.67, 2.24, 39.99], [-6.33, 9.15, 39.93], [1.03, 6.3, 39.94], [2.92, 4.41, 39.54], [2.86, 9.65, 38.53], [-4.57, 14.98, 38.13], [0.03, 1.48, 38.16], [-1.54, 3.41, 38.09], [-4.85, 11.1, 37.7], [3.54, 4.68, 37.12], [2.61, 7.86, 36.77], [4.22, 6.59, 36.76], [-6.87, 8.21, 36.2], [-8.5, 9.45, 36.2], [-0.04, 5.35, 35.84], [1.94, 3.91, 35.25], [5.06, 6.62, 34.87], [-2.94, 13.53, 34.81], [-1.75, 2.69, 34.82], [0.02, 0.84, 34.51], [-0.0, 6.22, 33.43], [-7.27, 11.63, 33.04], [3.38, 6.14, 32.86], [1.75, 8.02, 32.75], [-7.59, 7.28, 32.57], [-9.28, 9.1, 32.2], [-0.02, 4.34, 31.71], [1.55, 3.05, 31.69], [-3.49, 12.74, 30.92], [-5.15, 13.95, 30.85], [3.38, 9.83, 30.38], [4.85, 8.39, 31.76], [-7.92, 10.86, 29.82], [-5.63, 10.32, 30.54], [1.43, 7.29, 29.42], [3.04, 5.3, 29.36], [-6.71, 9.05, 53.27], [-3.79, 5.92, 53.87], [-3.08, 8.06, 52.83], [-4.45, 10.08, 53.35], [2.2, 10.02, 51.89], [0.46, 11.46, 52.82], [-6.72, 6.6, 52.54], [-5.08, 5.38, 52.37], [0.46, 6.82, 51.46], [-1.06, 8.19, 51.39], [-2.91, 11.74, 50.98], [-0.57, 10.67, 50.71], [-4.23, 5.45, 50.45], [-2.1, 4.11, 50.46], [-4.98, 9.27, 50.11], [-2.99, 7.63, 49.79], [-2.88, 12.86, 48.76], [-0.03, 10.22, 48.36], [-5.71, 4.69, 48.4], [-7.28, 6.62, 48.32], [-0.32, 6.34, 47.93], [-2.2, 7.89, 47.35], [-3.13, 11.07, 47.0], [-1.51, 9.81, 46.99], [-2.33, 3.45, 46.43], [-3.96, 4.68, 46.43], [-5.78, 8.56, 46.07], [-3.8, 7.12, 45.48], [-0.68, 9.83, 45.1], [1.6, 8.76, 45.04], [-7.49, 5.91, 45.06], [0.56, 12.0, 44.66], [-5.66, 9.26, 43.64], [-2.81, 6.62, 43.24], [-2.32, 9.07, 43.28], [-3.89, 11.0, 43.2], [-3.1, 2.73, 42.81], [-4.98, 4.29, 42.24], [-5.91, 7.47, 41.89], [-4.3, 6.21, 41.88], [1.05, 7.82, 41.31], [-0.58, 9.06, 41.32], [-2.39, 12.94, 40.95], [-0.41, 11.5, 40.37], [-3.46, 6.23, 39.99], [-1.19, 5.16, 39.93], [-4.11, 10.28, 39.94], [-2.22, 8.4, 39.54], [-2.28, 13.64, 38.53], [0.57, 10.99, 38.13], [-5.11, 5.46, 38.16], [-6.68, 7.4, 38.09], [0.28, 7.11, 37.7], [-1.6, 8.67, 37.12], [-2.53, 11.85, 36.77], [-0.92, 10.58, 36.76], [-1.73, 4.22, 36.2], [-3.36, 5.46, 36.2], [-5.18, 9.34, 35.84], [-3.2, 7.9, 35.25], [-0.08, 10.61, 34.87], [2.2, 9.54, 34.81], [-6.89, 6.68, 34.82], [-5.12, 4.83, 34.48], [-5.18, 10.18, 33.44], [-2.07, 7.77, 33.07], [-1.37, 10.23, 32.62], [-3.3, 11.84, 32.8], [-2.25, 3.24, 32.41], [-3.97, 5.13, 32.26], [-5.23, 8.18, 31.81], [-3.49, 7.08, 31.75], [1.68, 8.74, 30.77], [0.11, 10.11, 30.53], [-1.84, 13.89, 30.54], [0.09, 12.52, 31.17], [-2.84, 7.03, 29.82], [-0.7, 5.79, 29.67], [-3.68, 11.33, 29.41], [-2.18, 9.41, 29.84]], "largest_force_eV_per_A": 0.075}, "notes_on_the_results": {"warnings": ["RbLuSe₂'s bare levels, and so the dipole, are those of its partly filled plane, and may be far from a real surface's. So may the line-up, where the crystals hardly bond.", "The joined cell has rearranged, moving an atom of Rb in RbLuSe₂ by 4.0 Å and an atom of Ag in Ag₃PS₄ by 1.7 Å, and another search could end elsewhere."]}, "run_times": ["structure search with the learned potential PET-MAD and D3 (256 atoms): 835 s on 16 vCPUs (AMD EPYC).", "r²SCAN+rVV10 potentials and edges of a bulk crystal in our DFT code (4 atoms): 6 s on 16 vCPUs (AMD EPYC).", "HSE06 band edges of a bulk crystal in our DFT code (4 atoms): 39 s on 16 vCPUs (AMD EPYC).", "r²SCAN+rVV10 potentials and edges of a bulk crystal in our DFT code (16 atoms): 18 s on 16 vCPUs (Intel Xeon).", "HSE06 band edges of a bulk crystal in our DFT code (16 atoms): 8 s on 16 vCPUs (AMD EPYC).", "r²SCAN+rVV10 relaxation of a slab in our DFT code (256 atoms): 2,918 s on 60 vCPUs (AMD EPYC).", "r²SCAN+rVV10 single point of a slab in our DFT code (256 atoms): 978 s on 60 vCPUs (AMD EPYC).", "r²SCAN+rVV10 relaxation of a slab in our DFT code (96 atoms): 625 s on 16 vCPUs (AMD EPYC).", "r²SCAN+rVV10 single point of a slab in our DFT code (96 atoms): 383 s on 16 vCPUs (Intel Xeon).", "r²SCAN+rVV10 relaxation of a slab in our DFT code (160 atoms): 321 s on 16 vCPUs (Intel Xeon).", "r²SCAN+rVV10 single point of a slab in our DFT code (160 atoms): 135 s on 16 vCPUs (AMD EPYC)."]}